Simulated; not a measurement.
{"series": "Selective deposition: SiH₂(NEt₂)₂ [bis(diethylamino)silane] on a layer of each inhibitor on bare Cu(111)", "what_changes": "the inhibitor", "about": "These values are gathered from the members' own records, and the series may have further members that aren't given here. A pair of members is compared in the methods that have both. The methods disagree on it if two put it in opposite orders, each by more than any stated margin, and it's otherwise too close to tell if one is within that margin. Signs are counted likewise. A percentage is null where the mean size is within the margin. Agreement between methods doesn't show that they're right.", "quantities": [{"quantity": "the whole precursor's adsorption energy on the full layer, in eV", "methods_and_checks": ["Plane-wave PAW DFT on slabs in the DFT code. Learned potentials proposed the structures, r²SCAN+rVV10 converged them, and any other method is a single point on those. Energies have no zero-point terms. Each member has the fastest of its searched reactions, by transition-state theory at 250 °C and 10 Pa, so the sort can change along the series. A product can fall back until its by-product leaves, or until a further step uses it up, which is assumed to take a second. An H atom that splits off an arriving molecule on a metal is assumed not to return. The layer is one packing in a small periodic cell, on an ideal slab, and a missing molecule repeats in every cell. A real layer has a range of gaps, and boundaries and dirt, and can spread aside to make room. A co-reactant can also change it, as by hydrolysing a silane's remaining ligands. So these numbers don't say whether a real film grows. No barrier in a layer has been checked against a measurement. Forty cases on layers were searched again, from another seed and with twice the effort. In r²SCAN+rVV10, 76 bound states moved by 0.06 eV on average (5% of the binding), and three were lower by 0.2 to 0.9 eV. 126 reactions' tops moved by 0.15 eV (13% of their mean distance from the gas's level): 12 were lower by 0.2 to 1.3 eV, and 14 higher by 0.2 to 1.0. So the fastest rate at 250 °C moved over a hundredfold on 17 of 75 faces. Both searches share their potentials and their rules for sites, and can miss the same path. These are calculated steps on ideal slabs, and no forecast of whether or where a film grows, even where the methods agree. A rule that we built on such steps called 22 of 50 published cases of selective deposition rightly (44%), where always saying “no selectivity” gets 25."], "members": [{"member": "BuSH [butanethiol]", "r²SCAN+rVV10": -0.46, "rev-vdW-DF2": -0.44, "optB88-vdW": -0.71}]}, {"quantity": "the energy of the fastest reaction's top on the full layer, from the reactants, in eV", "methods_and_checks": ["Plane-wave PAW DFT on slabs in the DFT code. Learned potentials proposed the structures, r²SCAN+rVV10 converged them, and any other method is a single point on those. Energies have no zero-point terms. Each member has the fastest of its searched reactions, by transition-state theory at 250 °C and 10 Pa, so the sort can change along the series. A product can fall back until its by-product leaves, or until a further step uses it up, which is assumed to take a second. An H atom that splits off an arriving molecule on a metal is assumed not to return. The layer is one packing in a small periodic cell, on an ideal slab, and a missing molecule repeats in every cell. A real layer has a range of gaps, and boundaries and dirt, and can spread aside to make room. A co-reactant can also change it, as by hydrolysing a silane's remaining ligands. So these numbers don't say whether a real film grows. No barrier in a layer has been checked against a measurement. Forty cases on layers were searched again, from another seed and with twice the effort. In r²SCAN+rVV10, 76 bound states moved by 0.06 eV on average (5% of the binding), and three were lower by 0.2 to 0.9 eV. 126 reactions' tops moved by 0.15 eV (13% of their mean distance from the gas's level): 12 were lower by 0.2 to 1.3 eV, and 14 higher by 0.2 to 1.0. So the fastest rate at 250 °C moved over a hundredfold on 17 of 75 faces. Both searches share their potentials and their rules for sites, and can miss the same path. These are calculated steps on ideal slabs, and no forecast of whether or where a film grows, even where the methods agree. A rule that we built on such steps called 22 of 50 published cases of selective deposition rightly (44%), where always saying “no selectivity” gets 25."], "members": [{"member": "BuSH [butanethiol]", "note": "SiH₂(NEt₂)₂ → C₈H₂₁N₂Si* + H*, by C–H scission. Its top is a constrained structure, and no saddle.", "r²SCAN+rVV10": 3.13, "rev-vdW-DF2": 3.06, "optB88-vdW": 2.59}]}, {"quantity": "the whole precursor's adsorption energy on the layer with one molecule missing, in eV", "methods_and_checks": ["Plane-wave PAW DFT on slabs in the DFT code. Learned potentials proposed the structures, r²SCAN+rVV10 converged them, and any other method is a single point on those. Energies have no zero-point terms. Each member has the fastest of its searched reactions, by transition-state theory at 250 °C and 10 Pa, so the sort can change along the series. A product can fall back until its by-product leaves, or until a further step uses it up, which is assumed to take a second. An H atom that splits off an arriving molecule on a metal is assumed not to return. The layer is one packing in a small periodic cell, on an ideal slab, and a missing molecule repeats in every cell. A real layer has a range of gaps, and boundaries and dirt, and can spread aside to make room. A co-reactant can also change it, as by hydrolysing a silane's remaining ligands. So these numbers don't say whether a real film grows. No barrier in a layer has been checked against a measurement. Forty cases on layers were searched again, from another seed and with twice the effort. In r²SCAN+rVV10, 76 bound states moved by 0.06 eV on average (5% of the binding), and three were lower by 0.2 to 0.9 eV. 126 reactions' tops moved by 0.15 eV (13% of their mean distance from the gas's level): 12 were lower by 0.2 to 1.3 eV, and 14 higher by 0.2 to 1.0. So the fastest rate at 250 °C moved over a hundredfold on 17 of 75 faces. Both searches share their potentials and their rules for sites, and can miss the same path. These are calculated steps on ideal slabs, and no forecast of whether or where a film grows, even where the methods agree. A rule that we built on such steps called 22 of 50 published cases of selective deposition rightly (44%), where always saying “no selectivity” gets 25."], "members": [{"member": "BuSH [butanethiol]", "r²SCAN+rVV10": -0.67, "rev-vdW-DF2": -0.57, "optB88-vdW": -0.95}]}, {"quantity": "the energy of the fastest reaction's top on the layer with one molecule missing, from the reactants, in eV", "methods_and_checks": ["Plane-wave PAW DFT on slabs in the DFT code. Learned potentials proposed the structures, r²SCAN+rVV10 converged them, and any other method is a single point on those. Energies have no zero-point terms. Each member has the fastest of its searched reactions, by transition-state theory at 250 °C and 10 Pa, so the sort can change along the series. A product can fall back until its by-product leaves, or until a further step uses it up, which is assumed to take a second. An H atom that splits off an arriving molecule on a metal is assumed not to return. The layer is one packing in a small periodic cell, on an ideal slab, and a missing molecule repeats in every cell. A real layer has a range of gaps, and boundaries and dirt, and can spread aside to make room. A co-reactant can also change it, as by hydrolysing a silane's remaining ligands. So these numbers don't say whether a real film grows. No barrier in a layer has been checked against a measurement. Forty cases on layers were searched again, from another seed and with twice the effort. In r²SCAN+rVV10, 76 bound states moved by 0.06 eV on average (5% of the binding), and three were lower by 0.2 to 0.9 eV. 126 reactions' tops moved by 0.15 eV (13% of their mean distance from the gas's level): 12 were lower by 0.2 to 1.3 eV, and 14 higher by 0.2 to 1.0. So the fastest rate at 250 °C moved over a hundredfold on 17 of 75 faces. Both searches share their potentials and their rules for sites, and can miss the same path. These are calculated steps on ideal slabs, and no forecast of whether or where a film grows, even where the methods agree. A rule that we built on such steps called 22 of 50 published cases of selective deposition rightly (44%), where always saying “no selectivity” gets 25."], "members": [{"member": "BuSH [butanethiol]", "note": "SiH₂(NEt₂)₂ → C₈H₂₁N₂Si* + H*, by C–H scission.", "r²SCAN+rVV10": 1.61, "rev-vdW-DF2": 1.99, "optB88-vdW": 1.66}]}]}